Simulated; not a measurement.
{"material": "P6₃/mmc Zn(0001) on P4₂/mnm NiF₂(110)", "family": "metals on semiconductors and insulators", "design": {"substrate": "NiF2", "film": "Zn", "fit": 1}, "method": "One abrupt interface between two stoichiometric slabs in vacuum, at 0 K, with the film strained to the substrate. Indices are on the axes of each space group's standard setting. Each crystal was relaxed beforehand in r²SCAN+rVV10 in VASP. The learned potential PET-MAD ranked its faces and endings, and with D3 chose the arrangement, and but for magnetic metals and some other magnets set the film's thinning and inner displacements and each slab's far face, which DFT holds as they are. r²SCAN+rVV10 in our DFT code (PAW, 480 eV, dipole correction) relaxed up to 6 Å on each side of the interface, and the same atoms of each slab alone, for up to three pairs of endings. The values are those of the pair with the highest work of separation less the cost of its two cuts, which is the potential's less what the bare slabs gain in DFT. Band edges are those of the unstrained bulk crystals in HSE06, plus any spin–orbit shift from r²SCAN in VASP, lined up by the atoms' potentials in each slab's middle, and followed to the interface along any field there.", "check_against_measurements": {"summary": "The barriers were compared with published measurements on 249 pairs, whatever face was measured and with a pair's two barriers related by its measured gap, and were 0.45 eV off for electrons and 0.53 for holes (root mean square), with the largest misses on wide gaps. Their differences between two substrates under one metal beat predicting none, though for electrons only narrowly without the gaps of over 5 eV, but those between two metals on one substrate didn't: they were 0.44 eV off against 0.38, though 70% of those measured at 0.2 eV or more had the right sign. The works were compared with those of 62 pairs, mostly from liquid drops on ceramics or glass and then raised by 28% (the median by which the solid metals' calculated surface energies exceed their liquids' measured surface tensions), and were 0.76 J/m² too high on average, most of all on nitrides, SiC and diamond, and their differences were worse than predicting none (1.04 against 0.54 J/m²). The dipole is unchecked. Where two metals' barriers were calculated to differ by 0.65 eV or more, the measured difference was typically a third of that, so a ranking of metals is the calculation's, and may not hold in real contacts. The 25 electron barriers that were calculated at 0.6 eV or less, with 1.5 eV or more for holes, were 0.5 eV too low on average. About a fifth of the library was added after this comparison: most of its magnets, ordered alloys and semimetals, every crystal of over 24 atoms, and those with Pr, Nd or a noble gas. Eleven electron barriers with those metals, seven of them Cr's, were then 0.77 eV off, or 0.43 without Cr on BN, which was 2.2 eV too low. Three more were stopped unfinished.", "properties": {"electron barrier": {"bar": "missed, with an error in a change of substrate of 0.63 eV, against a bar of 0.40 and 1.31 for predicting no change", "least_change_taken_as_resolved": "0.65 eV"}, "hole barrier": {"bar": "missed, with an error in a change of substrate of 0.80 eV, against a bar of 0.40 and 1.71 for predicting no change", "least_change_taken_as_resolved": "0.8 eV"}}, "failed": {"a barrier's change between two metals on one substrate": "an error of 0.44 eV, against a bar of 0.40 and 0.38 for predicting no change", "work of separation": "an error in a change of 1.04 J/m², against a bar of 0.45 and 0.54 for predicting no change"}}, "warnings": ["HSE06 can miss a magnet's gap by over 1 eV. It makes those of iron(III)'s and chromium(III)'s oxides too wide, and those of manganese(II)'s compounds too narrow.", "Nothing tests how far the two crystals would react in time, or whether this interface could be grown. Other faces, endings or oxygen contents can give very different values."], "caution": "Some of these results are doubtful; see the notes after them.", "substrate": {"formula": "NiF2", "space_group": "P4_2/mnm", "lattice_lengths_A": [4.618, 4.618, 3.058], "face": "(110)", "cells_in_the_ending": 1, "outer_planes_before_relaxing": "F, Ni₂F₂ at 1.3 Å, F at 2.6 Å", "on_the_relaxed_bare_face": "each element's outermost atom lies at a depth of 0.0 Å for F and 1.2 Å for Ni", "space_group_note": "The group is that without the spins. The cell was relaxed in a magnetic order of lower symmetry.", "hse06_gap_eV": 5.99, "r2scan_rvv10_gap_without_spin_orbit_coupling_eV": 3.04, "spin_orbit_coupling_included": false, "bare_ionisation_energy_eV": 9.38, "bare_electron_affinity_eV": 3.39}, "film": {"formula": "Zn", "space_group": "P6_3/mmc", "lattice_lengths_A": [2.628, 2.628, 4.727], "face": "(0001)", "cells_in_the_ending": 1, "outer_planes_before_relaxing": "Zn, Zn at 2.4 Å", "note": "The lattice lengths are the unstrained crystal's, and the bare levels the strained film's.", "bare_work_function_eV": 4.25}, "fit": "10 cells of Zn(0001) on 3 of NiF₂(110), with [5-4-10] along [1-11], in 59.9 Å² and 158 atoms; the film is strained by +4.0% and −3.6% in the plane and −0.6% along its normal", "values": {"electron_barrier_eV": 2.05, "hole_barrier_eV": 3.94, "work_of_separation_J_per_m2": 0.58, "shortest_distance_across_A": 2.16, "interface_dipole_eV": -1.19}, "standard_errors": {}, "definitions": {"electron_barrier_eV": "The substrate's conduction edge less the Fermi level.", "hole_barrier_eV": "The Fermi level less the substrate's valence edge.", "work_of_separation_J_per_m2": "The energy to part the interface into two relaxed slabs, with the film still strained.", "shortest_distance_across_A": "The shortest distance between an atom of the substrate and one of the film.", "interface_dipole_eV": "How far joining raises the film's levels against the substrate's, from where a common vacuum level puts them."}, "search": ["the learned potential PET-MAD, with D3's dispersion, relaxed 32 placings, and has a work of separation of 0.50 J/m² for this one", "NiF₂ ends, before relaxing and in one cell of its face, in F, Ni₂F₂ at 1.3 Å, F at 2.6 Å", "Zn ends, before relaxing and in one cell of its face, in Zn, Zn at 2.4 Å", "the potential has no spin, and was given Mg in place of Ni"], "other_endings": [], "bonding": "shortest distance across 2.16 Å (Zn–F, the film's atom first); contacts within 1.17 times their covalent radii and 0.7 Å of both atoms' shortest: none", "magnetism": ["bulk NiF₂ is antiferromagnetic, with 1.7 µB on Ni, which came lowest from 7 collinear starts in VASP's r²SCAN before it was relaxed, by 14 meV for each magnetic atom; longer and non-collinear orders weren't tried, and the real crystal's may differ", "in our DFT code's spheres, which differ from VASP's, its magnetic atoms nearest the interface have 1.6 to 1.7 µB on Ni, against 1.7 µB on Ni at the bare face; inside the slab they have 1.7 µB on Ni", "NiF₂'s cells are counted as magnetic ones, and its slab's moments needn't cancel", "with spins started as in the bulk, the joined cell has −0.5 µB, and its parts 0.0"], "moments_of_the_structures_atoms_bohr_magnetons": [-0.09, 1.66, -1.68, 0.04, 0.04, -0.02, -0.02, 1.7, -1.69, 0.03, 0.03, -0.04, -0.04, 1.7, -1.7, 0.04, 0.04, -0.03, -0.04, 1.7, -1.7, 0.04, 0.04, -0.04, -0.04, 1.7, -1.7, 0.04, 0.04, -0.03, -0.03, 1.58, -1.7, 0.03, 0.03, -0.07, -0.09, 1.66, -1.68, 0.04, 0.04, -0.02, -0.02, 1.7, -1.69, 0.03, 0.03, -0.04, -0.04, 1.7, -1.7, 0.04, 0.04, -0.03, -0.04, 1.7, -1.7, 0.04, 0.04, -0.04, -0.04, 1.7, -1.7, 0.04, 0.04, -0.03, -0.03, 1.57, -1.69, 0.03, 0.03, -0.08, -0.09, 1.66, -1.68, 0.04, 0.04, -0.02, -0.02, 1.7, -1.69, 0.03, 0.03, -0.04, -0.04, 1.7, -1.7, 0.04, 0.04, -0.03, -0.04, 1.7, -1.7, 0.04, 0.04, -0.04, -0.04, 1.7, -1.7, 0.04, 0.04, -0.03, -0.03, 1.57, -1.69, 0.03, 0.03, -0.07, 0.0, 0.0, -0.0, -0.0, -0.0, 0.0, 0.0, 0.0, 0.0, 0.0, 0.0, 0.0, 0.0, 0.0, 0.0, 0.0, 0.0, 0.0, 0.0, -0.0, 0.0, 0.0, 0.0, 0.0, 0.0, 0.0, 0.0, -0.0, 0.0, -0.0, 0.0, 0.0, 0.0, -0.0, 0.0, 0.0, 0.0, 0.0, 0.0, 0.0, 0.0, 0.0, 0.0, 0.0, 0.0, 0.0, 0.0, 0.0, 0.0, -0.0], "structure": {"cell_A": [[3.058, 6.531, 0.0], [-6.116, 6.531, 0.0], [0.0, 0.0, 44.8]], "symbols": "F Ni Ni F F F F Ni Ni F F F F Ni Ni F F F F Ni Ni F F F F Ni Ni F F F F Ni Ni F F F F Ni Ni F F F F Ni Ni F F F F Ni Ni F F F F Ni Ni F F F F Ni Ni F F F F Ni Ni F F F F Ni Ni F F F F Ni Ni F F F F Ni Ni F F F F Ni Ni F F F F Ni Ni F F F F Ni Ni F F F Zn Zn Zn Zn Zn Zn Zn Zn Zn Zn Zn Zn Zn Zn Zn Zn Zn Zn Zn Zn Zn Zn Zn Zn Zn Zn Zn Zn Zn Zn Zn Zn Zn Zn Zn Zn Zn Zn Zn Zn Zn Zn Zn Zn Zn Zn Zn Zn Zn Zn", "substrate_atoms": 108, "positions_from_the_learned_potential_A": [[-3.06, 6.53, 7.09], [-3.06, 9.8, 8.48], [-1.53, 6.53, 8.23], [-1.53, 8.57, 8.28], [-1.53, 11.03, 8.27], [-3.06, 6.53, 9.63], [-3.06, 9.8, 10.39], [-3.06, 6.53, 11.6], [-1.53, 9.8, 11.68], [-4.59, 5.24, 11.64], [-1.53, 7.82, 11.63], [-3.06, 9.8, 12.92], [-3.06, 6.53, 13.61], [-3.06, 9.8, 14.9], [-1.53, 6.53, 14.9], [-1.53, 8.51, 14.9], [-1.53, 11.09, 14.9], [-3.06, 6.53, 16.19], [-3.06, 9.8, 16.88], [-3.06, 6.53, 18.17], [-1.53, 9.8, 18.17], [-4.59, 5.24, 18.17], [-1.53, 7.82, 18.17], [-3.06, 9.8, 19.46], [-3.06, 6.53, 20.14], [-3.06, 9.8, 21.41], [-1.53, 6.53, 21.38], [-1.53, 8.51, 21.46], [-1.53, 11.09, 21.45], [-3.06, 6.53, 22.7], [-3.07, 9.8, 23.4], [-3.06, 6.54, 24.61], [-1.53, 9.8, 24.68], [-4.58, 5.29, 24.79], [-1.53, 7.79, 24.78], [-3.03, 9.83, 25.91], [-0.0, 0.0, 7.09], [-0.0, 3.27, 8.48], [-4.59, 6.53, 8.23], [-4.59, 8.57, 8.28], [1.53, 4.5, 8.27], [-3.06, 13.06, 9.63], [-0.0, 3.27, 10.39], [-3.06, 13.06, 11.6], [-4.59, 9.8, 11.68], [1.53, 5.24, 11.64], [-4.59, 7.82, 11.63], [0.0, 3.27, 12.92], [0.0, 0.0, 13.61], [0.0, 3.27, 14.9], [-4.59, 6.53, 14.9], [-4.59, 8.51, 14.9], [1.53, 4.55, 14.9], [0.0, 0.0, 16.19], [0.0, 3.27, 16.88], [0.0, 0.0, 18.17], [1.53, 3.27, 18.17], [1.53, 5.24, 18.17], [-4.59, 7.82, 18.17], [0.0, 3.27, 19.46], [0.0, 0.0, 20.14], [0.0, 3.27, 21.42], [-4.59, 6.53, 21.38], [-4.59, 8.5, 21.45], [1.53, 4.56, 21.44], [-6.11, 6.53, 22.71], [0.0, 3.27, 23.4], [-6.11, 6.54, 24.63], [1.52, 3.28, 24.74], [1.53, 5.29, 24.81], [-4.58, 7.78, 24.82], [-0.0, 3.26, 25.93], [-0.0, 6.53, 7.09], [-0.0, 9.8, 8.48], [1.53, 6.53, 8.23], [-1.53, 2.04, 8.28], [-1.53, 4.5, 8.27], [0.0, 6.53, 9.63], [-3.06, 3.27, 10.39], [0.0, 6.53, 11.6], [-1.53, 3.26, 11.68], [-1.53, 5.24, 11.64], [1.53, 7.82, 11.63], [0.0, 9.8, 12.92], [0.0, 6.53, 13.61], [-3.06, 3.27, 14.9], [1.53, 6.53, 14.9], [-1.53, 1.98, 14.9], [-1.53, 4.55, 14.9], [0.0, 6.53, 16.19], [-3.06, 3.27, 16.88], [0.0, 6.53, 18.17], [-1.53, 3.27, 18.17], [-1.53, 5.24, 18.17], [1.53, 7.82, 18.17], [-3.06, 3.27, 19.46], [0.0, 6.53, 20.14], [-3.06, 3.27, 21.41], [1.53, 6.53, 21.39], [-1.53, 1.97, 21.45], [-1.53, 4.56, 21.44], [-0.0, 6.53, 22.71], [-3.04, 3.28, 23.4], [0.0, 6.53, 24.62], [-1.52, 3.27, 24.73], [-1.53, 5.29, 24.82], [1.53, 7.78, 24.79], [-0.02, 9.77, 25.9], [-0.26, 9.44, 37.71], [-1.89, 3.32, 35.34], [-0.25, 9.46, 33.04], [-1.91, 3.31, 30.73], [-0.24, 9.46, 28.08], [-3.92, 5.52, 37.71], [-2.51, 5.93, 35.34], [-3.92, 5.54, 33.04], [-2.52, 5.92, 30.76], [-3.93, 5.54, 28.38], [-2.09, 7.48, 37.71], [-0.67, 7.89, 35.34], [-2.08, 7.5, 33.04], [-0.67, 7.9, 30.74], [-2.08, 7.51, 28.39], [2.8, 6.18, 37.71], [-4.95, 6.59, 35.34], [2.81, 6.19, 33.04], [-4.96, 6.56, 30.75], [2.8, 6.18, 28.38], [-4.54, 8.14, 37.71], [-3.12, 8.55, 35.34], [-4.53, 8.15, 33.04], [-3.11, 8.55, 30.75], [-4.54, 8.13, 28.43], [-2.7, 10.1, 37.71], [-1.28, 10.51, 35.34], [-2.7, 10.11, 33.04], [-1.28, 10.48, 30.69], [-2.72, 10.1, 28.08], [-0.87, 2.26, 37.71], [0.55, 2.67, 35.34], [-0.86, 2.27, 33.04], [0.55, 2.66, 30.76], [-0.86, 2.26, 28.37], [0.97, 4.22, 37.71], [-3.73, 11.16, 35.34], [0.97, 4.23, 33.04], [-3.72, 11.14, 30.76], [0.97, 4.24, 28.45], [-1.48, 4.87, 37.71], [-0.06, 5.28, 35.34], [-1.47, 4.88, 33.04], [-0.07, 5.28, 30.78], [-1.48, 4.9, 28.42], [0.36, 6.83, 37.71], [1.77, 7.24, 35.34], [0.36, 6.84, 33.04], [1.77, 7.22, 30.74], [0.36, 6.85, 28.38]], "relaxed_positions_A": [[-3.06, 6.53, 7.09], [-3.06, 9.8, 8.48], [-1.53, 6.53, 8.23], [-1.53, 8.57, 8.28], [-1.53, 11.03, 8.27], [-3.06, 6.53, 9.63], [-3.06, 9.8, 10.39], [-3.06, 6.53, 11.6], [-1.53, 9.8, 11.68], [-4.59, 5.24, 11.64], [-1.53, 7.82, 11.63], [-3.06, 9.8, 12.92], [-3.06, 6.53, 13.61], [-3.06, 9.8, 14.9], [-1.53, 6.53, 14.9], [-1.53, 8.51, 14.9], [-1.53, 11.09, 14.9], [-3.06, 6.53, 16.19], [-3.06, 9.8, 16.88], [-3.06, 6.53, 18.17], [-1.53, 9.8, 18.17], [-4.59, 5.24, 18.17], [-1.53, 7.82, 18.17], [-3.06, 9.8, 19.46], [-3.06, 6.53, 20.14], [-3.06, 9.8, 21.44], [-1.53, 6.53, 21.43], [-1.53, 8.51, 21.45], [-1.53, 11.09, 21.44], [-3.06, 6.53, 22.73], [-3.07, 9.8, 23.42], [-3.06, 6.53, 24.73], [-1.53, 9.8, 24.69], [-4.58, 5.27, 24.81], [-1.53, 7.8, 24.79], [-3.03, 9.83, 25.97], [-0.0, 0.0, 7.09], [-0.0, 3.27, 8.48], [-4.59, 6.53, 8.23], [-4.59, 8.57, 8.28], [1.53, 4.5, 8.27], [-3.06, 13.06, 9.63], [-0.0, 3.27, 10.39], [-3.06, 13.06, 11.6], [-4.59, 9.8, 11.68], [1.53, 5.24, 11.64], [-4.59, 7.82, 11.63], [0.0, 3.27, 12.92], [0.0, 0.0, 13.61], [0.0, 3.27, 14.9], [-4.59, 6.53, 14.9], [-4.59, 8.51, 14.9], [1.53, 4.55, 14.9], [0.0, 0.0, 16.19], [0.0, 3.27, 16.88], [0.0, 0.0, 18.17], [1.53, 3.27, 18.17], [1.53, 5.24, 18.17], [-4.59, 7.82, 18.17], [0.0, 3.27, 19.46], [0.0, 0.0, 20.14], [0.0, 3.27, 21.44], [-4.59, 6.53, 21.44], [-4.58, 8.51, 21.44], [1.53, 4.56, 21.43], [-6.11, 6.54, 22.74], [0.01, 3.27, 23.42], [-6.11, 6.54, 24.74], [1.52, 3.27, 24.74], [1.53, 5.27, 24.81], [-4.58, 7.8, 24.82], [-0.0, 3.26, 25.97], [-0.0, 6.53, 7.09], [-0.0, 9.8, 8.48], [1.53, 6.53, 8.23], [-1.53, 2.04, 8.28], [-1.53, 4.5, 8.27], [0.0, 6.53, 9.63], [-3.06, 3.27, 10.39], [0.0, 6.53, 11.6], [-1.53, 3.26, 11.68], [-1.53, 5.24, 11.64], [1.53, 7.82, 11.63], [0.0, 9.8, 12.92], [0.0, 6.53, 13.61], [-3.06, 3.27, 14.9], [1.53, 6.53, 14.9], [-1.53, 1.98, 14.9], [-1.53, 4.55, 14.9], [0.0, 6.53, 16.19], [-3.06, 3.27, 16.88], [0.0, 6.53, 18.17], [-1.53, 3.27, 18.17], [-1.53, 5.24, 18.17], [1.53, 7.82, 18.17], [-3.06, 3.27, 19.46], [0.0, 6.53, 20.14], [-3.05, 3.27, 21.43], [1.53, 6.53, 21.44], [-1.53, 1.98, 21.44], [-1.53, 4.56, 21.44], [-0.0, 6.52, 22.73], [-3.05, 3.28, 23.41], [0.0, 6.53, 24.74], [-1.52, 3.27, 24.73], [-1.53, 5.27, 24.82], [1.53, 7.8, 24.8], [-0.02, 9.77, 25.96], [-0.26, 9.43, 37.7], [-1.9, 3.31, 35.33], [-0.25, 9.44, 33.03], [-1.91, 3.31, 30.73], [-0.24, 9.46, 28.09], [-3.93, 5.51, 37.7], [-2.51, 5.92, 35.33], [-3.92, 5.52, 33.03], [-2.51, 5.93, 30.74], [-3.93, 5.53, 28.33], [-2.09, 7.47, 37.7], [-0.68, 7.88, 35.33], [-2.09, 7.48, 33.03], [-0.67, 7.91, 30.72], [-2.09, 7.5, 28.34], [2.8, 6.16, 37.7], [-4.96, 6.57, 35.33], [2.8, 6.17, 33.03], [-4.96, 6.57, 30.73], [2.8, 6.18, 28.32], [-4.54, 8.12, 37.7], [-3.12, 8.53, 35.33], [-4.54, 8.13, 33.03], [-3.11, 8.56, 30.73], [-4.53, 8.13, 28.41], [-2.71, 10.08, 37.7], [-1.29, 10.49, 35.33], [-2.7, 10.09, 33.03], [-1.28, 10.49, 30.69], [-2.72, 10.1, 28.09], [-0.87, 2.24, 37.7], [0.55, 2.65, 35.33], [-0.87, 2.26, 33.03], [0.55, 2.67, 30.74], [-0.86, 2.26, 28.35], [0.96, 4.2, 37.7], [-3.73, 11.14, 35.33], [0.97, 4.21, 33.03], [-3.72, 11.15, 30.73], [0.96, 4.23, 28.39], [-1.48, 4.85, 37.7], [-0.06, 5.26, 35.33], [-1.48, 4.87, 33.03], [-0.06, 5.29, 30.74], [-1.49, 4.88, 28.4], [0.35, 6.81, 37.7], [1.77, 7.22, 35.33], [0.36, 6.83, 33.03], [1.77, 7.24, 30.72], [0.35, 6.84, 28.31]], "largest_force_eV_per_A": 0.055}, "notes_on_the_results": {"known_limit": "Against measurements of liquid metals on crystals with a gap, this method's works of separation did worse than predicting no change. They are those of ideal, clean faces, and can be many times the measured ones, above all on diamond, SiC and nitrides. "}, "run_times": ["structure search with the learned potential PET-MAD and D3 (158 atoms): 459 s on 16 vCPUs (AMD EPYC).", "r²SCAN+rVV10 potentials and edges of a bulk crystal in our DFT code (6 atoms): 6 s on 16 vCPUs (AMD EPYC).", "HSE06 band edges of a bulk crystal in our DFT code (6 atoms): 16 s on 16 vCPUs (Intel Xeon).", "r²SCAN+rVV10 relaxation of a slab in our DFT code, 3 runs (50 to 158 atoms): 24 to 2,069 s each on 16 vCPUs (Intel Xeon).", "r²SCAN+rVV10 single point of a slab in our DFT code (158 atoms): 1,146 s on 60 vCPUs (AMD EPYC).", "r²SCAN+rVV10 single point of a slab in our DFT code, 2 runs (50 to 108 atoms): 71 to 508 s each on 16 vCPUs (Intel Xeon)."]}